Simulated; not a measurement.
{"formula": "Ba2Sb2O2Se3", "space_group": "C2/m", "property": "Bader charges", "method": {"name": "r²SCAN+rVV10, with Bader's analysis of the density", "program": "our DFT code", "known_error": "In our tests on over 100 crystals, our DFT code's and VASP's mean charges of an element differed by 0.01 e in the median, and by about 0.3 e at most, in perchlorates, where our DFT code's match a calculation with all the electrons."}, "notes": ["Sites are numbered by element in the order of the structure's list, and are given only where an element's atoms differ by 0.05 e or more.", "A Bader charge is not an oxidation state: in a salt it's usually smaller, and in an alloy it also counts how the atoms share the space.", "Our own script averages the atoms' charges, and gives any maximum of the density on a bond between two like atoms of a non-metal or metalloid to those atoms.", "The values leave out spin–orbit coupling.", "The remaining notes are on the crystal's structure and ground state.", "Without spin–orbit coupling, a narrow gap in r²SCAN+rVV10 of a compound of Sb, Te, Hg or Tl can be too wide as well as too narrow."], "values": {"mean_charges_e": {"Ba": 1.52, "Sb": 1.34, "O": -1.34, "Se": -1.02}, "charges_of_unlike_sites_e": {"Se1": -0.96, "Se2": -1.04}, "mean_basin_volumes_Å3": {"Ba": 25.5, "Sb": 23.5, "O": 15.1, "Se": 34.3}}, "structure": {"cell": {"a": 13.799, "b": 4.124, "c": 9.844, "beta": 124.41}, "sites": [["Ba", "4i", 0.0937, 0, 0.3903], ["Sb", "4i", 0.3129, 0, 0.8584], ["O", "4i", 0.3152, 0, 0.662], ["Se", "2a", 0, 0, 0], ["Se", "4i", 0.3586, 0, 0.2843]], "relaxed_in": "r²SCAN+rVV10", "starting_structure": "a guess, made by putting other elements into another crystal's structure, and relaxing or resizing it with learned potentials"}, "ground_state": {"method": "r²SCAN+rVV10", "program": "our DFT code", "energy_above_hull_meV_per_atom": 0, "magnetic_order": "none"}, "run_times": {"this_property": ["Our DFT code, r²SCAN+rVV10 single point with Bader charges (9 atoms, 180 k-points): 29 s on 4 vCPUs (AMD EPYC)."]}}